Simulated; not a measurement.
{"material": "amorphous Sr₄₇Si₂₆Al₂₀Y₇ oxide", "family": "silicate, aluminate and oxynitride glasses", "design": {"Al": 20, "Mg": 0, "Sr": 47, "La": 0, "Y": 7, "Sc": 0, "Ta": 0, "Ti": 0, "nitrogen": 0}, "nominal_atomic_percent": {"Sr": 19.62, "Si": 10.86, "Al": 8.35, "Y": 2.92, "O": 58.25}, "method": "One small cell of this glass, which a learned potential quenched from the melt. r²SCAN in the DFT code relaxed the atoms without spin, in a cell whose volume the potential had set, and HSE06 was run on the result. A gap lies between a cell's highest filled and lowest empty levels at Γ, so tail and defect states count. The formation energy is from the elements' crystals and O₂ and N₂ molecules, with no correction. The quench is many orders of magnitude faster than any real melt's, and the glass has no hydrogen or pores, so a deposited film may be denser or lighter. This composition may crystallise or unmix when it is really melted.", "check_against_measurements": "None of these values has been checked against measurements.", "atoms_in_the_cell": {"Al": 6, "O": 46, "Si": 9, "Sr": 16, "Y": 2}, "shows_crystalline_order": false, "formation_energy_ev_per_atom": -3.212, "r2scan_gap_ev": 3.986, "hse06_gap_ev": 4.981, "relaxation": {"converged": true, "steps": 6, "energy_change_ev": -0.086, "largest_force_left_ev_per_angstrom": 0.049}, "structure_from_the_learned_potential": {"cubic_cell_side_angstrom": 10.655, "positions_angstrom": {"Al": [[10.105, 8.146, 2.647], [9.952, 7.323, 5.487], [6.885, 7.75, 5.303], [0.219, 2.584, 2.485], [7.009, 7.864, 2.093], [2.991, 2.395, 4.01]], "O": [[3.675, 6.003, 10.409], [5.738, 6.824, 1.34], [9.436, 1.144, 8.87], [10.485, 1.641, 1.086], [3.043, 8.589, 7.328], [0.655, 4.232, 1.933], [9.386, 2.858, 3.408], [8.725, 7.801, 1.546], [10.089, 6.795, 3.805], [5.399, 7.957, 9.605], [6.996, 7.099, 3.663], [7.206, 1.277, 3.46], [8.476, 8.031, 6.057], [7.597, 2.877, 8.737], [1.04, 8.265, 1.736], [1.231, 0.047, 9.25], [2.844, 6.458, 2.576], [10.041, 6.196, 9.12], [3.123, 9.056, 3.313], [3.789, 3.63, 2.917], [7.746, 4.101, 0.456], [2.793, 3.002, 10.382], [4.424, 0.813, 1.737], [9.851, 9.171, 8.657], [9.91, 9.6, 3.592], [7.372, 1.041, 10.581], [3.773, 0.989, 4.83], [8.137, 2.346, 5.725], [3.892, 3.622, 7.99], [0.916, 8.014, 5.716], [1.597, 1.688, 3.118], [1.594, 6.484, 7.766], [10.081, 5.784, 6.403], [4.167, 1.193, 9.058], [6.109, 9.342, 5.268], [3.498, 8.352, 0.784], [3.105, 6.458, 5.657], [2.17, 3.32, 5.214], [0.147, 0.321, 6.794], [6.49, 9.493, 1.968], [7.044, 3.942, 3.857], [0.416, 4.008, 8.069], [7.023, 0.203, 8.067], [6.829, 5.316, 8.83], [5.397, 3.406, 10.16], [6.178, 6.392, 6.153]], "Si": [[7.925, 2.58, 4.159], [7.795, 1.231, 9.036], [6.888, 4.012, 9.75], [0.189, 5.575, 7.87], [2.228, 7.469, 6.537], [4.061, 2.79, 9.343], [10.524, 10.614, 8.37], [4.648, 7.229, 0.189], [2.622, 8.021, 2.195]], "Sr": [[7.766, 4.535, 6.627], [1.876, 2.337, 7.274], [1.363, 5.294, 4.357], [4.934, 5.662, 4.075], [1.221, 8.138, 9.654], [5.411, 10.286, 10.529], [10.039, 3.358, 10.143], [7.996, 7.617, 8.824], [4.699, 10.401, 7.033], [1.352, 10.3, 4.65], [4.479, 5.991, 7.905], [8.418, 10.566, 5.836], [8.663, 5.236, 2.468], [5.873, 2.692, 1.845], [2.169, 0.788, 0.724], [8.661, 0.159, 1.791]], "Y": [[2.722, 4.602, 1.236], [5.042, 10.332, 3.466]]}}, "structure_relaxed_by_dft": {"cubic_cell_side_angstrom": 10.655, "positions_angstrom": {"Al": [[10.101, 8.138, 2.671], [9.952, 7.333, 5.497], [6.882, 7.769, 5.325], [0.219, 2.566, 2.468], [7.004, 7.858, 2.111], [2.977, 2.399, 4.019]], "O": [[3.714, 5.973, 10.422], [5.751, 6.797, 1.361], [9.43, 1.127, 8.825], [10.486, 1.625, 1.069], [3.026, 8.641, 7.313], [0.644, 4.228, 1.935], [9.37, 2.83, 3.377], [8.723, 7.779, 1.579], [10.072, 6.777, 3.818], [5.43, 7.929, 9.627], [6.99, 7.111, 3.687], [7.162, 1.296, 3.46], [8.484, 8.059, 6.056], [7.592, 2.862, 8.73], [1.032, 8.235, 1.744], [1.194, 0.026, 9.273], [2.843, 6.459, 2.59], [10.044, 6.206, 9.148], [3.117, 9.071, 3.293], [3.789, 3.646, 2.941], [7.756, 4.091, 0.446], [2.808, 3.018, 10.397], [4.439, 0.832, 1.724], [9.835, 9.16, 8.595], [9.908, 9.611, 3.582], [7.379, 1.007, 10.556], [3.766, 0.999, 4.842], [8.148, 2.344, 5.702], [3.903, 3.624, 7.993], [0.924, 8.007, 5.713], [1.617, 1.686, 3.085], [1.593, 6.503, 7.779], [10.066, 5.803, 6.44], [4.15, 1.199, 9.063], [6.113, 9.362, 5.287], [3.518, 8.334, 0.791], [3.136, 6.476, 5.679], [2.134, 3.321, 5.211], [0.194, 0.312, 6.782], [6.477, 9.478, 1.96], [7.06, 3.96, 3.857], [0.432, 4.026, 8.094], [7.012, 0.208, 8.023], [6.817, 5.298, 8.825], [5.405, 3.389, 10.17], [6.197, 6.407, 6.19]], "Si": [[7.916, 2.583, 4.143], [7.79, 1.209, 9.012], [6.885, 3.996, 9.747], [0.193, 5.589, 7.894], [2.236, 7.487, 6.546], [4.063, 2.792, 9.346], [10.531, 10.598, 8.341], [4.67, 7.203, 0.203], [2.621, 8.016, 2.189]], "Sr": [[7.763, 4.497, 6.634], [1.866, 2.352, 7.266], [1.377, 5.309, 4.375], [4.947, 5.689, 4.093], [1.167, 8.156, 9.654], [5.407, 10.285, 10.531], [10.014, 3.32, 10.132], [7.991, 7.59, 8.748], [4.706, 10.464, 6.998], [1.363, 10.304, 4.656], [4.497, 5.992, 7.929], [8.408, 10.574, 5.831], [8.679, 5.229, 2.446], [5.862, 2.71, 1.845], [2.18, 0.807, 0.716], [8.648, 0.164, 1.797]], "Y": [[2.727, 4.599, 1.258], [5.044, 10.354, 3.447]]}}, "run_times": ["a learned potential's quench at 7 K/ps in LAMMPS, 4 melts to a run, 4 runs (400 to 402 atoms): 2,255 to 2,712 s each on 4 vCPUs (Intel Xeon).", "a learned potential's quench of 6 small cells in LAMMPS (79 atoms): 144 s on 4 vCPUs (Intel Xeon).", "r²SCAN relaxation, 6 runs (79 to 84 atoms): 38 to 77 s each on 16 vCPUs (AMD EPYC, Intel Xeon).", "r²SCAN single point, 6 runs (79 to 84 atoms): 9 to 16 s each on 16 vCPUs (AMD EPYC, Intel Xeon).", "HSE06 single point, 6 runs (79 to 84 atoms): 16 to 37 s each on 16 vCPUs (AMD EPYC, Intel Xeon)."]}